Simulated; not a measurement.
{"subject": "Segregation of Ta to the (10-12)[1-210] symmetric tilt boundary of Ru (hcp)", "series": ["Guests at the (10-12)[1-210] symmetric tilt boundary of Ru (hcp), in which the guest changes", "Ta at the grain boundaries of Ru (hcp), in which the boundary changes", "Ta at the (10-12)[1-210] symmetric tilt boundary of hcp metals, in which the host changes"], "method": "Plane-wave PAW r²SCAN, at a cutoff of 450 eV, with no spin–orbit coupling, zero-point energy or entropy. The periodic cell has 128 sites and one guest for every 0.69 nm² of the boundary, 8.3 Å from its images. Its size is fixed, and its second boundary, whose atoms are held, is 12.7 Å away. The learned potential PET-MAD proposed forms at the boundary from 21 starts. r²SCAN relaxed 6 of those forms, mostly the likeliest to be lowest. The perfect crystal, in a cell of 96 sites, was searched likewise. The starts had the guest both on sites and in holes, and an atom that it replaces goes to the perfect crystal. A guest beside a vacancy wasn't tried, and a large one may lie lower there. Relaxations ran to 0.015 eV/Å, looser than the program's default, on 6 k-points with a Gaussian smearing of 0.25 eV. Each energy is a single point on 36 k-points, at a smearing of 0.15 eV, with a search for lower electronic states, extrapolated to no smearing. In those the program solves a few k-points and interpolates to the rest, which isn't its default, and the search's trials take a coarser mesh. The other cells' meshes are about as dense. The other methods are such single points on r²SCAN's lowest structures, scaled to their own volume of Ru: PBEsol (360 eV, lengths × 0.9954) and RPBE (360 eV, lengths × 1.0116). Neighbours are an element's atoms up to 1.25 times as far as its nearest. A segregation energy is a form's energy less that of the guest's lowest form in the perfect crystal, so a negative one means that the boundary binds it. Whether the guest would dissolve or precipitate isn't tested.", "known_errors": "In our tests on 14 cases in metals, twice the area moved the lowest segregation energy by 0.04 eV on average (6% of the mean size, and at most 0.20 eV), and the change in the work of separation by 0.05 eV on average (5% of the mean size, and at most 0.39 eV). Harder searches on other potentials found a form over 0.05 eV lower, in the bulk or at the boundary, in none of 40 random cases, and on the faces in 1 of 40.", "lab_check": "This sort missed its lab check, of segregation energies in metals. Differences between guests' enthalpies in one metal were off by 0.43 eV, or 139% of their measured size. The median of three of our higher-energy boundaries stood for a polycrystal. Ours is the lowest site's energy at 0 K, while a measurement is made hot, and averages over many sites.", "clean_boundary": {"method": "r²SCAN", "crystal": "hcp", "disorientation_deg": 84.59, "energy_J_m2": 0.97, "excess_volume_A": 0.09, "work_of_separation_J_m2": 5.69, "roomiest_hole_radius_A": 1.89, "roomiest_hole_radius_in_the_bulk_A": 1.89, "repeat_in_coincidence_cells": 1, "found_by": "A search of 2,447 trials on interatomic potentials, ranked by the learned PET-MAD, varied the grains' slide, the boundary's number of atoms and its repeat, at the crystal's composition. r²SCAN relaxed the lowest candidates, and this is the lowest of those that ended soundly, or the simplest that ties with it."}, "in_the_perfect_crystal": [{"form": "in place of Ru", "r²SCAN": {"site_without_the_guest": {"neighbours": "12 Ru at a mean 2.67 Å", "Voronoi_volume_A3": 13.5}, "guest_to_neighbours_A": {"Ru": [2.68, 2.68, 2.68, 2.68, 2.68, 2.68, 2.74, 2.74, 2.74, 2.74, 2.74, 2.74]}, "guest_Voronoi_volume_A3": 14.0, "largest_move_of_the_host_A": 0.03, "guest_Bader_charge_e": 1.4}}], "at_the_boundary": [{"form": "in place of Ru, on the plane (the roomiest site)", "such_places_per_nm2": 5.84, "r²SCAN": {"site_without_the_guest": {"neighbours": "13 Ru at a mean 2.79 Å", "Voronoi_volume_A3": 14.8}, "guest_to_neighbours_A": {"Ru": [2.6, 2.69, 2.69, 2.75, 2.75, 2.75, 2.75, 2.93, 2.93, 2.93, 2.93, 2.95, 2.95]}, "guest_Voronoi_volume_A3": 15.2, "largest_move_of_the_host_A": 0.07, "guest_Bader_charge_e": 1.4, "segregation_energy_eV": -0.51}}, {"form": "in place of Ru, 1.3 Å from the plane", "such_places_per_nm2": 11.68, "r²SCAN": {"site_without_the_guest": {"neighbours": "12 Ru at a mean 2.68 Å", "Voronoi_volume_A3": 13.6}, "guest_to_neighbours_A": {"Ru": [2.64, 2.64, 2.68, 2.7, 2.7, 2.7, 2.71, 2.74, 2.74, 2.75, 2.75, 2.9]}, "guest_Voronoi_volume_A3": 14.2, "largest_move_of_the_host_A": 0.1, "guest_Bader_charge_e": 1.39, "segregation_energy_eV": -0.23}}, {"form": "in place of Ru, 3.4 Å from the plane", "such_places_per_nm2": 11.68, "r²SCAN": {"site_without_the_guest": {"neighbours": "12 Ru at a mean 2.68 Å", "Voronoi_volume_A3": 13.6}, "guest_to_neighbours_A": {"Ru": [2.66, 2.69, 2.69, 2.7, 2.7, 2.7, 2.73, 2.73, 2.74, 2.74, 2.76, 2.76]}, "guest_Voronoi_volume_A3": 14.2, "largest_move_of_the_host_A": 0.07, "guest_Bader_charge_e": 1.41, "segregation_energy_eV": -0.14}}, {"form": "in place of Ru, 2.9 Å from the plane", "such_places_per_nm2": 11.68, "r²SCAN": {"site_without_the_guest": {"neighbours": "12 Ru at a mean 2.68 Å", "Voronoi_volume_A3": 13.6}, "guest_to_neighbours_A": {"Ru": [2.62, 2.62, 2.67, 2.67, 2.68, 2.68, 2.68, 2.74, 2.74, 2.78, 2.78, 2.95]}, "guest_Voronoi_volume_A3": 14.1, "largest_move_of_the_host_A": 0.05, "guest_Bader_charge_e": 1.39, "segregation_energy_eV": -0.13}}, {"form": "in place of Ru, 1.9 Å from the plane", "such_places_per_nm2": 11.68, "r²SCAN": {"site_without_the_guest": {"neighbours": "12 Ru at a mean 2.69 Å", "Voronoi_volume_A3": 13.6}, "guest_to_neighbours_A": {"Ru": [2.56, 2.56, 2.61, 2.61, 2.64, 2.74, 2.74, 2.74, 2.74, 2.89, 2.92, 2.92]}, "guest_Voronoi_volume_A3": 14.1, "largest_move_of_the_host_A": 0.06, "guest_Bader_charge_e": 1.38, "segregation_energy_eV": -0.07}}, {"form": "in place of Ru, on the plane (the tightest site)", "such_places_per_nm2": 5.84, "r²SCAN": {"site_without_the_guest": {"neighbours": "11 Ru at a mean 2.61 Å", "Voronoi_volume_A3": 12.9}, "guest_to_neighbours_A": {"Ru": [2.56, 2.56, 2.56, 2.56, 2.64, 2.67, 2.67, 2.67, 2.67, 2.78, 2.78]}, "guest_Voronoi_volume_A3": 13.5, "largest_move_of_the_host_A": 0.08, "guest_Bader_charge_e": 1.35, "segregation_energy_eV": 0.07}}], "lowest_form": {"segregation_energy_eV": {"r²SCAN": -0.51, "PBEsol": -0.56, "RPBE": -0.48}, "agreement": "The methods agree on the sign. In r²SCAN, PBEsol and RPBE the boundary binds the guest. They span 0.08 eV, or 14% of the largest."}, "cohesion": {"method": "The cell is parted at the weakest cut that was found for the clean boundary (others may be as weak) by 13 Å of vacuum, with a dipole correction, and relaxed. The change in the work of separation is the guest's energy on the faces less that in its lowest form at the boundary (Rice and Wang's measure), so a positive one strengthens it and a negative one embrittles it. This is ideal brittle parting, with no plasticity, and it matters only as far as the guest gathers there. r²SCAN relaxed 4 of the potential's forms on the faces.", "lab_check": "This sort passed its lab check, of the sign of a guest's effect on cohesion in metals. Most of those measurements are loose, and the size of the change is unchecked.", "with_the_guest_in_its_lowest_form_on_or_just_under_either_face": {"form": "in place of Ru, 1.3 Å beneath the outermost plane of a face, though open to the vacuum", "r²SCAN": {"site_without_the_guest": {"neighbours": "10 Ru at a mean 2.66 Å", "Voronoi_volume_A3": 17.3}, "guest_to_neighbours_A": {"Ru": [2.62, 2.62, 2.65, 2.73, 2.73, 2.75, 2.76, 2.78, 2.79, 2.79]}, "largest_move_of_the_host_A": 0.08, "guest_Bader_charge_e": 1.35, "change_in_work_function_eV": -0.05, "segregation_energy_eV": -0.44}, "change_in_work_of_separation_eV_per_guest": {"r²SCAN": 0.07, "PBEsol": 0.09, "RPBE": 0.1}, "at_this_coverage": {"r²SCAN": {"J_m2": 0.02, "percent_of_the_clean_work": 0.3}}, "agreement": "The methods agree on the sign. In r²SCAN, PBEsol and RPBE it raises the work of separation of the boundary. They span 0.03 eV, or 30% of the largest."}, "with_the_guest_left_where_that_cut_finds_it": "the same form"}, "structure": {"about": "The lowest form at the boundary, relaxed in r²SCAN, in Å, from the guest outwards. The boundary is normal to z.", "cell": [[5.408, 6.333, 0.0], [-5.408, 6.333, 0.0], [0.0, 0.0, 25.388]], "atoms": "Ta 0.00 0.00 0.00; Ru 0.00 -2.60 0.00; Ru 2.69 0.00 0.00; Ru -2.69 0.00 0.00; Ru 1.37 1.96 1.36; Ru 1.37 1.96 -1.36; Ru -1.37 1.96 1.36; Ru -1.37 1.96 -1.36; Ru 1.36 -1.70 -1.96; Ru 1.36 -1.70 1.96; Ru -1.36 -1.69 1.96; Ru -1.36 -1.70 -1.96; Ru 0.00 0.30 -2.94; Ru 0.00 0.30 2.94; Ru 2.69 -2.57 0.00; Ru -2.69 -2.57 0.00; Ru 0.00 3.76 0.00; Ru 2.69 0.30 -2.92; Ru 2.69 0.31 2.93; Ru -2.70 0.30 -2.92; Ru -2.70 0.31 2.93; Ru 0.00 2.88 -3.44; Ru 0.00 2.88 3.44; Ru 1.36 -4.44 -1.31; Ru -1.36 -4.44 -1.31; Ru 1.36 -4.44 1.31; Ru -1.37 -4.44 1.31; Ru 0.00 -3.45 3.44; Ru 0.00 -3.45 -3.45; Ru 1.35 -1.45 -4.54; Ru 1.34 -1.45 4.54; Ru -1.35 -1.45 -4.54; Ru -1.35 -1.45 4.54; Ru 1.35 4.65 -1.95; Ru 1.35 4.65 1.95; Ru -1.36 4.65 -1.95; Ru -1.36 4.65 1.95; Ru 2.70 2.88 -3.46; Ru 2.70 2.88 3.46; Ru -2.71 2.88 -3.46; Ru -2.71 2.88 3.46; Ru 1.35 1.14 -5.04; Ru 1.35 1.14 5.04; Ru -1.36 1.14 -5.04; Ru -1.36 1.14 5.04; Ru 4.05 -1.46 -4.53; Ru 4.05 -1.46 4.53; Ru -4.06 -1.46 -4.53; Ru -4.06 -1.46 4.53; Ru 0.00 -6.32 0.00; Ru 4.05 1.13 -5.03; Ru 4.05 1.14 5.03; Ru -4.06 1.13 -5.03; Ru -4.06 1.14 5.03; Ru -0.01 -0.59 -6.62; Ru 0.00 -0.58 6.62; Ru 0.00 -6.03 -2.92; Ru 0.00 -6.03 2.92; Ru 0.00 3.15 -6.08; Ru 0.00 3.15 6.08; Ru 0.00 -3.19 -6.08; Ru 0.00 -3.19 6.08; Ru 2.70 -0.59 -6.62; Ru 2.70 -0.58 6.62; Ru -2.71 -0.59 -6.62; Ru -2.71 -0.58 6.62; Ru 2.70 3.15 -6.08; Ru 2.70 3.15 6.08; Ru -2.71 3.15 -6.08; Ru -2.71 3.15 6.08; Ru 1.35 1.43 -7.67; Ru 1.35 1.43 7.68; Ru -1.36 1.43 -7.67; Ru -1.36 1.43 7.68; Ru 1.35 -2.32 -8.16; Ru 1.35 -2.31 8.16; Ru -1.36 -2.32 -8.16; Ru -1.36 -2.31 8.16; Ru 0.00 5.74 -6.62; Ru 0.00 5.74 6.62; Ru 4.05 1.43 -7.67; Ru 4.05 1.43 7.67; Ru -4.06 1.43 -7.67; Ru -4.06 1.43 7.67; Ru 1.35 4.02 -8.17; Ru 1.35 4.02 8.17; Ru -1.36 4.02 -8.17; Ru -1.36 4.02 8.17; Ru 0.00 -0.32 -9.25; Ru 0.00 -0.32 9.25; Ru 2.70 -0.32 -9.25; Ru 2.70 -0.32 9.25; Ru -2.71 -0.32 -9.25; Ru -2.71 -0.32 9.25; Ru -0.01 2.26 9.78; Ru -0.01 2.26 -9.78; Ru 2.70 2.26 9.78; Ru 2.70 2.26 -9.78; Ru -2.71 2.26 9.78; Ru -2.71 2.26 -9.78; Ru -0.01 -4.08 9.77; Ru -0.01 -4.08 -9.78; Ru 1.35 -2.08 -10.74; Ru -1.36 -2.08 -10.74; Ru 1.35 -2.08 10.74; Ru -1.36 -2.08 10.74; Ru -0.01 6.01 -9.25; Ru 0.00 6.01 9.25; Ru 1.35 0.65 -11.38; Ru -1.36 0.65 -11.38; Ru 1.35 0.65 11.39; Ru -1.36 0.65 11.39; Ru 1.35 4.25 -10.74; Ru 1.35 4.25 10.74; Ru -1.36 4.25 -10.74; Ru -1.36 4.25 10.74; Ru 4.05 0.65 -11.38; Ru 4.05 0.65 11.39; Ru -4.06 0.65 -11.38; Ru -4.06 0.65 11.39; Ru -0.01 -1.20 -12.69; Ru -0.01 2.54 -12.69; Ru 2.70 -1.20 -12.69; Ru -2.71 -1.20 -12.69; Ru 2.70 2.54 -12.69; Ru -2.71 2.54 -12.69; Ru -0.01 -3.79 -12.69; Ru -0.01 5.13 -12.69"}, "run_times": ["relaxations with the learned potential PET-MAD, which propose the guest's sites, 3 runs (96 to 128 atoms): 91 to 210 s each on 16 vCPUs (AMD EPYC).", "r²SCAN relaxation, 13 runs (96 to 128 atoms): 79 to 644 s each on 8 vCPUs (AMD EPYC).", "r²SCAN single point, with a search for lower electronic states, in the DFT code, 2 runs (96 atoms): 659 to 825 s each on 8 vCPUs (AMD EPYC).", "PBEsol stresses of the perfect crystal, for its lattice, in the DFT code (2 atoms): 13 s on 16 vCPUs (AMD EPYC).", "PBEsol single point, with a search for lower electronic states, in the DFT code, 2 runs (96 atoms): 295 to 528 s each on 8 vCPUs (AMD EPYC).", "RPBE stresses of the perfect crystal, for its lattice, in the DFT code (2 atoms): 13 s on 16 vCPUs (AMD EPYC).", "RPBE single point, with a search for lower electronic states, in the DFT code, 2 runs (96 atoms): 255 to 564 s each on 8 vCPUs (AMD EPYC).", "r²SCAN single point, with a search for lower electronic states, in the DFT code (128 atoms): 493 s on 16 vCPUs (AMD EPYC).", "r²SCAN single point, with a search for lower electronic states, in the DFT code, 8 runs (128 atoms): 40 to 62 s each on one H200.", "r²SCAN single point, with a search for lower electronic states, in the DFT code (128 atoms): 53 s on one H100.", "PBEsol single point, with a search for lower electronic states, in the DFT code, 3 runs (128 atoms): 20 to 27 s each on one H200.", "RPBE single point, with a search for lower electronic states, in the DFT code (128 atoms): 28 s on one H100.", "RPBE single point, with a search for lower electronic states, in the DFT code, 3 runs (128 atoms): 20 to 31 s each on one H200.", "r²SCAN relaxation, 3 runs (128 atoms): 15 to 20 s each on one H200.", "r²SCAN relaxation, 2 runs (128 to 129 atoms): 15 to 20 s each on one H100.", "PBEsol single point, with a search for lower electronic states, in the DFT code (128 atoms): 30 s on one H100."]}